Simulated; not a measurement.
{"formula": "AgBi3Te5", "space_group": "C2/m", "property": "orbital make-up of the electronic states", "method": {"name": "r²SCAN+rVV10, with Löwdin's projections of the states", "program": "our DFT code", "known_error": "In our tests on 61 crystals, our DFT code and VASP agreed within 0.05 eV on a centre and 1 point on a share nine times in ten, but another choice of orbitals often changes a share by 10 to 60% of itself, and typically moves a centre by 0.1 eV, or by 0.3 for an early metal's d and 0.7 for a metal's p."}, "notes": ["Our DFT code projects the states on free atoms' orbitals, made orthogonal by Löwdin's method, and our own script averages over energy, so counts and shares are approximate.", "A shell's centre is the mean energy of the middle 80% of its filled states, over all its element's atoms, and its marks are the means around their 10% and 90% points. Its count includes its share of the bonds, so a formally empty shell has one too.", "Energies are from the valence-band top, and states are counted down to −12 eV, or −17 for Bi 6s, Bi 6p, Te 5s and Te 5p. A shell may have gaps between its marks, so its centre is a mean and needn't be a level. Weight in a distant band can pull a mark far out, and the centre too.", "The shares of the highest filled and the lowest empty state are means over any states that are degenerate with them. Those within 0.3 eV can differ, since a flatter band nearby can outweigh that state.", "The rest of the states lies in shells that aren't named, such as most elements' outer s, or in no orbital, as between the atoms. Most metals' empty p shells aren't projected on, so their neighbours' counts and shares take in part of that weight.", "These states are calculated without spin–orbit coupling, which would split Bi 6p and Te 5p, and could mix or swap the make-up of the band edges.", "The remaining notes are on the crystal's structure and ground state.", "The ground state's band edges weren't searched for again with spin–orbit coupling, so its gap with that may be too wide. The ground state's two gaps alone don't show whether spin–orbit coupling has inverted the bands.", "r²SCAN+rVV10 puts Cu's and Ag's filled d levels too high, so such a compound's gap is typically 0.6 to 1.1 eV too narrow, and can close.", "With spin–orbit coupling a gap in r²SCAN+rVV10 is usually too narrow, unless the bands are inverted, so it needn't be nearer the real one than the gap without."], "structure": {"cell": {"a": 14.661, "b": 4.412, "c": 18.42, "beta": 94.15}, "sites": [["Ag", "2a", 0, 0, 0], ["Ag", "2d", 0, 0.5, 0.5], ["Bi", "4i", 0.0295, 0, 0.2862], ["Bi", "4i", 0.2424, 0, 0.6069], ["Bi", "4i", 0.2809, 0, 0.1058], ["Te", "4i", 0.0707, 0, 0.8623], ["Te", "4i", 0.1328, 0, 0.4476], ["Te", "4i", 0.3369, 0, 0.7592], ["Te", "4i", 0.357, 0, 0.9627], ["Te", "4i", 0.4084, 0, 0.3596]], "relaxed_in": "r²SCAN+rVV10", "starting_structure": "a guess, made by putting other elements into another crystal's structure, and relaxing or resizing it with learned potentials"}, "values": {"filled_shells": {"Ag 4d": {"electrons_per_atom": 9.9, "centre_eV": -4.12, "lower_mark_eV": -4.8, "upper_mark_eV": -2.8}, "Bi 6s": {"electrons_per_atom": 2.0, "centre_eV": -11.13, "lower_mark_eV": -13.2, "upper_mark_eV": -5.3}, "Bi 6p": {"electrons_per_atom": 2.6, "centre_eV": null, "lower_mark_eV": null, "upper_mark_eV": -1.8}, "Te 5s": {"electrons_per_atom": 1.9, "centre_eV": -11.07, "lower_mark_eV": -12.8, "upper_mark_eV": -7.7}, "Te 5p": {"electrons_per_atom": 4.4, "centre_eV": -2.62, "lower_mark_eV": -5.2, "upper_mark_eV": -0.8}}, "shares_within_0.3_eV_of_the_valence_band_top_percent": {"Te 5p": 74, "Ag 4d": 11, "Bi 6p": 8, "Bi 6s": 3, "Te 5s": 2, "the rest": 3}, "shares_within_0.3_eV_of_the_conduction_band_bottom_percent": {"Bi 6p": 62, "Te 5p": 22, "Te 5s": 8, "Ag 4d": 1, "Bi 6s": 1, "the rest": 6}, "shares_of_the_highest_filled_state_percent": {"Te 5p": 71, "Ag 4d": 11, "Bi 6p": 10, "Te 5s": 3, "Bi 6s": 3, "the rest": 2}, "shares_of_the_lowest_empty_state_percent": {"Bi 6p": 71, "Te 5s": 16, "Te 5p": 8, "the rest": 4}}, "ground_state": {"method": "r²SCAN+rVV10", "program": "our DFT code", "energy_above_hull_meV_per_atom": 25, "magnetic_order": "none"}, "notes_on_the_results": {"notes": ["Part of Bi 6p lies far down, among the s bands, which pull its lower mark down to −9.2 eV, and can pull its centre too, which comes out at −3.81 eV, so neither is given as a value."]}, "run_times": {"this_property": ["Our DFT code, r²SCAN+rVV10 single point with density of states (18 atoms, 147 k-points, 507-point k-mesh for the density of states): 1.9 min on 16 vCPUs (AMD EPYC)."]}}